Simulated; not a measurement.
{"step": "SiCl2* → SiCl* + Cl*", "face": "HfSi(210)", "method": "r²SCAN+rVV10 single points in two plane-wave PAW programs, our DFT code and VASP 6.6.1 (at 600 eV, mostly on its GW or hard potentials, with real-space projectors and from a rough start in RPBE), on a saddle and the minima on its two sides, as rev-vdW-DF2 made them from a learned potential's path. They share the slab of 48 atoms, the k-mesh and the smearing. Both values are without spin, so that they can be compared. rev-vdW-DF2 found no moment at the saddle, though r²SCAN may have a lower, magnetic state. The minima needn't be the lowest states of the reactants and products, and a star marks what is adsorbed. This tests the programs, and says nothing of the functional's own error.", "bonded": {"before": "Cl to 1 Hf (×2); Si to 3 Hf and 1 Si", "top": "Cl to 1 Hf (×2); Si to 2 Hf", "after": "Cl to 1 Hf (×2); Si to 2 Hf and 1 Si"}, "top_above_the_minimum_before_it_eV": {"our DFT code": 0.177, "VASP": 0.17, "difference": "0.007 eV, 4.0% of their mean size"}, "top_above_the_minimum_after_it_eV": {"our DFT code": 0.457, "VASP": 0.462, "difference": "0.005 eV, 1.1% of their mean size"}, "run_times": ["r²SCAN+rVV10 single point on a slab in our DFT code, with a search for lower electronic states, 3 runs (51 atoms): 115 to 258 s each on 16 vCPUs (AMD EPYC, Intel Xeon)."]}